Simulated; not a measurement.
{"material": "amorphous Al₅₂Si₄₈ oxynitride with 38% N", "family": "silicate, aluminate and oxynitride glasses", "design": {"Al": 52, "Mg": 0, "Sr": 0, "La": 0, "Y": 0, "Sc": 0, "Ta": 0, "Ti": 0, "nitrogen": 38}, "nominal_atomic_percent": {"Al": 21.12, "Si": 19.5, "O": 36.82, "N": 22.57}, "method": "One small cell of this glass, which a learned potential quenched from the melt. r²SCAN in the DFT code relaxed the atoms without spin, in a cell whose volume the potential had set, and HSE06 was run on the result. A gap lies between a cell's highest filled and lowest empty levels at Γ, so tail and defect states count. The formation energy is from the elements' crystals and O₂ and N₂ molecules, with no correction. The quench is many orders of magnitude faster than any real melt's, and the glass has no hydrogen or pores, so a deposited film may be denser or lighter. This composition may crystallise, unmix or lose nitrogen when it is really melted.", "check_against_measurements": "None of these values has been checked against measurements.", "atoms_in_the_cell": {"Al": 18, "N": 18, "O": 30, "Si": 15}, "shows_crystalline_order": false, "formation_energy_ev_per_atom": -2.249, "r2scan_gap_ev": 3.612, "hse06_gap_ev": 4.534, "relaxation": {"converged": true, "steps": 4, "energy_change_ev": -0.082, "largest_force_left_ev_per_angstrom": 0.06}, "structure_from_the_learned_potential": {"cubic_cell_side_angstrom": 9.851, "positions_angstrom": {"Al": [[1.099, 3.541, 9.304], [0.599, 3.218, 6.133], [6.911, 7.393, 3.214], [6.149, 4.794, 7.794], [3.652, 1.456, 5.092], [8.822, 3.051, 3.444], [6.411, 0.705, 3.171], [7.188, 3.851, 1.116], [4.226, 0.871, 0.785], [9.343, 8.176, 6.985], [6.675, 6.405, 5.682], [1.254, 9.434, 9.76], [2.754, 6.291, 3.597], [6.184, 0.828, 8.077], [8.05, 0.961, 5.762], [0.688, 6.259, 1.512], [9.607, 5.865, 4.593], [6.367, 2.994, 5.339]], "N": [[4.506, 6.625, 9.585], [7.193, 7.859, 9.581], [2.726, 8.878, 8.655], [0.32, 6.717, 6.14], [0.255, 1.877, 9.456], [3.623, 1.205, 6.926], [4.588, 3.863, 7.179], [9.5, 1.756, 6.604], [7.181, 4.921, 9.408], [7.231, 9.053, 2.497], [0.217, 2.03, 2.457], [1.938, 7.663, 0.897], [7.472, 1.908, 4.202], [2.347, 0.461, 1.383], [3.237, 8.067, 3.427], [8.853, 6.962, 1.286], [5.312, 9.083, 8.001], [4.648, 3.137, 4.443]], "O": [[3.468, 5.594, 5.045], [5.152, 1.661, 2.168], [2.899, 2.925, 2.291], [6.517, 1.697, 6.562], [0.138, 9.358, 8.196], [2.079, 6.24, 8.321], [4.963, 0.214, 4.364], [9.328, 9.665, 0.894], [2.726, 3.012, 9.018], [8.191, 9.076, 6.056], [5.294, 4.079, 1.546], [9.611, 4.05, 4.79], [7.947, 6.555, 4.43], [2.333, 3.292, 5.765], [0.732, 4.84, 0.515], [9.22, 6.641, 8.401], [0.56, 4.283, 7.632], [6.166, 6.593, 7.408], [3.569, 8.549, 6.014], [4.494, 9.043, 1.209], [7.707, 2.119, 1.116], [7.806, 0.828, 8.606], [5.678, 7.514, 4.66], [0.99, 6.111, 3.305], [6.801, 4.623, 6.033], [4.939, 1.739, 9.162], [2.314, 1.111, 4.054], [5.993, 6.444, 2.113], [3.448, 5.598, 2.142], [8.032, 4.308, 2.548]], "Si": [[3.017, 8.704, 1.871], [8.078, 8.518, 1.121], [2.875, 7.295, 9.29], [0.665, 5.933, 7.58], [9.329, 1.088, 8.136], [3.861, 2.517, 8.021], [4.352, 8.53, 4.603], [5.753, 7.641, 8.731], [4.79, 5.812, 1.305], [1.861, 1.637, 2.604], [4.464, 3.107, 2.669], [3.734, 9.403, 7.414], [9.231, 1.534, 1.052], [3.717, 4.144, 5.666], [8.113, 6.368, 9.675]]}}, "structure_relaxed_by_dft": {"cubic_cell_side_angstrom": 9.851, "positions_angstrom": {"Al": [[1.099, 3.542, 9.313], [0.582, 3.211, 6.142], [6.927, 7.381, 3.202], [6.14, 4.802, 7.803], [3.644, 1.448, 5.085], [8.815, 3.051, 3.438], [6.43, 0.713, 3.161], [7.189, 3.847, 1.125], [4.211, 0.863, 0.768], [9.36, 8.182, 6.97], [6.696, 6.421, 5.688], [1.256, 9.448, 9.747], [2.749, 6.306, 3.605], [6.198, 0.82, 8.062], [8.053, 0.95, 5.752], [0.696, 6.258, 1.509], [9.622, 5.864, 4.598], [6.367, 2.986, 5.33]], "N": [[4.497, 6.658, 9.605], [7.2, 7.858, 9.592], [2.721, 8.884, 8.643], [0.325, 6.705, 6.148], [0.257, 1.871, 9.45], [3.635, 1.202, 6.924], [4.575, 3.871, 7.196], [9.497, 1.74, 6.592], [7.194, 4.9, 9.412], [7.236, 9.047, 2.506], [0.209, 2.041, 2.444], [1.925, 7.675, 0.897], [7.484, 1.908, 4.202], [2.362, 0.468, 1.38], [3.252, 8.072, 3.416], [8.849, 6.951, 1.302], [5.313, 9.09, 7.996], [4.638, 3.122, 4.448]], "O": [[3.475, 5.59, 5.045], [5.14, 1.662, 2.166], [2.889, 2.933, 2.28], [6.52, 1.705, 6.559], [0.15, 9.361, 8.185], [2.064, 6.246, 8.333], [4.981, 0.21, 4.369], [9.325, 9.661, 0.892], [2.721, 2.995, 9.021], [8.179, 9.068, 6.073], [5.285, 4.089, 1.544], [9.616, 4.045, 4.786], [7.957, 6.542, 4.422], [2.325, 3.294, 5.775], [0.73, 4.823, 0.536], [9.223, 6.642, 8.421], [0.558, 4.274, 7.644], [6.167, 6.6, 7.416], [3.577, 8.553, 6.003], [4.498, 9.049, 1.201], [7.713, 2.119, 1.109], [7.811, 0.813, 8.602], [5.695, 7.516, 4.655], [0.993, 6.112, 3.3], [6.778, 4.632, 6.028], [4.94, 1.737, 9.151], [2.302, 1.123, 4.051], [5.994, 6.443, 2.11], [3.438, 5.612, 2.145], [8.008, 4.302, 2.565]], "Si": [[3.029, 8.708, 1.863], [8.086, 8.509, 1.134], [2.855, 7.305, 9.296], [0.654, 5.922, 7.597], [9.331, 1.083, 8.129], [3.857, 2.513, 8.022], [4.363, 8.529, 4.595], [5.759, 7.662, 8.744], [4.791, 5.819, 1.306], [1.85, 1.64, 2.593], [4.449, 3.11, 2.663], [3.736, 9.403, 7.406], [9.229, 1.533, 1.038], [3.71, 4.138, 5.675], [8.108, 6.369, 9.687]]}}, "run_times": ["a learned potential's quench at 7 K/ps in LAMMPS, 4 melts to a run, 4 runs (399 to 401 atoms): 3,139 to 5,507 s each on 4 vCPUs (AMD EPYC, Intel Xeon).", "a learned potential's quench of 6 small cells in LAMMPS (79 atoms): 270 s on 4 vCPUs (AMD EPYC).", "r²SCAN relaxation, 6 runs (79 to 81 atoms): 10 to 34 s each on 16 vCPUs (AMD EPYC).", "r²SCAN single point, 6 runs (79 to 81 atoms): 4 to 7 s each on 16 vCPUs (AMD EPYC, Intel Xeon).", "HSE06 single point, 6 runs (79 to 81 atoms): 10 to 16 s each on 16 vCPUs (AMD EPYC, Intel Xeon)."]}